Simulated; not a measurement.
{"subject": "Diffusion of H as an interstitial along the coincidence interface of NiAl(110) with Ru(0001)", "series": ["Interstitials diffusing along the coincidence interface of NiAl(110) with Ru(0001), in which the moving element changes", "Diffusion of H as an interstitial along interfaces of NiAl (CsCl type), in which the liner or cap changes"], "method": "Plane-wave PAW r²SCAN, at a cutoff of 510 eV, with no spin–orbit coupling, zero-point energy, tunnelling or entropy. The periodic cell has 172 sites and one defect, 8.1 Å from its images. Its size is fixed, as are the atoms at its second interface, 14.3 Å away through the NiAl and 8.7 Å on the other side. The perfect crystal's cell has 128 sites, and meshes that are about as dense. A learned potential proposed the defect's forms and the hops between them, some of several atoms at once, from 4.5 Å into the NiAl, where heights are negative, to 1.0 Å beyond the interface. The guest wasn't tried on the sites of the Ru or inside that, where it may lie lower. An optimiser of ours then relaxed on r²SCAN's forces the forms that might be lowest, and the forms and saddles of the lowest routes, aiming at 0.03 eV/Å, on 4 k-points and with a Gaussian smearing of 0.25 eV. Those runs had no spin. Hops in which atoms pass from site to site in a ring round the cell, or that take an antisite about half its width from the rest of the defect, were left out. Each relaxed hop was traced from end to end, in steps that move no atom by more than about 0.7 Å, so a short one may have no points but its ends and its top. No frequencies were calculated. Each energy is a single point on 25 k-points, with a search for lower electronic states, extrapolated from a smearing of 0.15 eV. There the program solves a few k-points and interpolates to the rest, and the search's trials take a coarser mesh. The other methods are such single points on r²SCAN's deciding structures, on 25 k-points, scaled to their own volume of NiAl: PBEsol (480 eV, lengths × 0.9993) and RPBE (480 eV, lengths × 1.0186). Lengths, charges and moments are r²SCAN's. A route is a chain of hops that carries H on without end, at least partly along the named direction, and its migration barrier is its highest point over that defect's lowest form. Each migration barrier counts from the lowest state in its own cell, so where the interface binds the mover it can have a higher one than the crystal and still carry more.", "known_errors": "In random cases without a gap, a second search, twice as hard and on another potential, changed the easiest direction's value by 0.03 eV on average (2% of the mean value), and by over 0.1 eV in 4 of 32, and the other direction's by 0.02 eV on average (1% of the mean value), and by over 0.1 eV in 3 of 32. In tests, mostly of metals' grain boundaries, a new search in a cell of about twice the area changed the easiest direction's value by 0.15 eV on average (8% of the mean value), and by over 0.1 eV in 7 of 12, and the other direction's by 0.13 eV on average (6% of the mean value), and by over 0.1 eV in 3 of 11. One ordered boundary or interface at 0 K isn't a real one, which is more disordered and has many routes.", "lab_check": "This sort missed its lab check, of activation energies along wires' interfaces. Differences between liners or caps were off by 0.39 eV, or 128% of their measured size. Real liners and caps are often amorphous, and ours are crystals.", "clean_interface": {"method": "r²SCAN", "surface_cells_of_wire_and_partner": [8, 15], "angle_between_their_shortest_lattice_vectors_deg": 30.0, "wire_strain_percent": 0, "partner_principal_strains_percent": [-0.2, -2.2], "wire_thickness_A": 14.3, "partner_thickness_A": 8.7, "wire_atoms_in_a_full_layer": 16, "wire_atoms_added_at_the_interface": 0, "wires_outer_layers": [{"atoms": 16, "spacing_from_the_partners_first_layer_A": 2.24}], "pairs_across_the_interface": {"Al-Ru": {"shortest_A": 2.43, "within_3.2_A": {"pairs_per_nm2": 25.9, "mean_A": 2.75}}, "Ni-Ru": {"shortest_A": 2.44, "within_3.24_A": {"pairs_per_nm2": 24.8, "mean_A": 2.77}}}, "work_of_separation_J_m2": 3.7, "work_of_parting_one_layer_within_the_wire_J_m2": 3.58, "found_by": "learned potentials' searches over translations and the number of the wire's formula units, with the lowest forms relaxed in r²SCAN. The orientation and termination were chosen, and the interface was kept sharp."}, "in_the_perfect_crystal": [{"defect": "H as an interstitial", "searched": {"PET-MAD": {"starts": 19, "forms": 1, "paths": 5}, "r²SCAN": {"forms": 1, "paths": 1}}, "forms": [{"form": "A", "H": {"neighbours_A": {"Ni": [1.57, 1.57]}, "next_atom_beyond_those_A": 2.06, "Voronoi_volume_A3": 6.7, "Bader_charge_e": -0.65}, "over_the_lowest_form_eV": {"r²SCAN": 0.0}}], "main_hops": [{"hop": 1, "between_forms": ["A", "A"], "atoms_that_move_A": [["H", 2.03]], "H_at_the_top": {"neighbours_A": {"Ni": [1.52, 2.02, 2.02], "Al": [1.74, 1.74]}, "next_atom_beyond_those_A": 2.59, "Voronoi_volume_A3": 6.8}, "top_over_its_two_ends_eV": {"r²SCAN": [0.55, 0.55]}, "top_over_the_lowest_form_eV": {"r²SCAN": 0.55}}], "lowest_route_in_any_direction": {"hops_in_a_repeat": 2, "repeat_A": 2.86, "highest_hop": 1, "migration_barrier_eV": {"r²SCAN": 0.55, "PBEsol": 0.56, "RPBE": 0.5}}}], "at_the_interface": [{"defect": "H as an interstitial", "searched": {"PET-MAD": {"starts": 224, "forms": 51, "paths": 225}, "r²SCAN": {"forms": 13, "paths": 12, "further_tops_looked_at": 2}}, "forms": [{"form": "A", "H": {"height_A": 0.08, "neighbours_A": {"Ni": [1.71, 1.99], "Ru": [1.87, 1.88, 1.95]}, "next_atom_beyond_those_A": 2.56, "Voronoi_volume_A3": 7.7, "Bader_charge_e": -0.25}, "over_the_lowest_form_eV": {"r²SCAN": 0.0}}, {"form": "B", "H": {"height_A": 0.01, "neighbours_A": {"Ni": [1.74, 1.92], "Ru": [1.91, 1.94, 1.96]}, "next_atom_beyond_those_A": 2.44, "Voronoi_volume_A3": 7.6, "Bader_charge_e": -0.25}, "over_the_lowest_form_eV": {"r²SCAN": 0.03}}, {"form": "C", "H": {"height_A": 0.05, "neighbours_A": {"Ni": [1.76, 2.0], "Ru": [1.87, 1.92, 1.93]}, "next_atom_beyond_those_A": 2.43, "Voronoi_volume_A3": 7.5, "Bader_charge_e": -0.22}, "over_the_lowest_form_eV": {"r²SCAN": 0.08}}, {"form": "D", "H": {"height_A": 0.13, "neighbours_A": {"Ni": [1.81], "Ru": [1.81, 1.86, 1.99], "Al": [2.08, 2.28]}, "next_atom_beyond_those_A": 2.96, "Voronoi_volume_A3": 7.7, "Bader_charge_e": -0.34}, "over_the_lowest_form_eV": {"r²SCAN": 0.11}}, {"form": "E", "H": {"height_A": 0.13, "neighbours_A": {"Ni": [1.78], "Ru": [1.8, 1.83, 2.02], "Al": [2.13, 2.26]}, "next_atom_beyond_those_A": 3.0, "Voronoi_volume_A3": 7.7, "Bader_charge_e": -0.31}, "over_the_lowest_form_eV": {"r²SCAN": 0.11}}, {"form": "F", "H": {"height_A": 0.15, "neighbours_A": {"Ru": [1.81, 1.83, 1.97], "Ni": [1.83], "Al": [2.0, 2.34]}, "next_atom_beyond_those_A": 3.09, "Voronoi_volume_A3": 7.6, "Bader_charge_e": -0.36}, "over_the_lowest_form_eV": {"r²SCAN": 0.14}}, {"form": "G", "H": {"height_A": 0.25, "neighbours_A": {"Ni": [1.6], "Ru": [1.79, 1.79, 1.82]}, "next_atom_beyond_those_A": 2.58, "Voronoi_volume_A3": 7.9, "Bader_charge_e": -0.26}, "over_the_lowest_form_eV": {"r²SCAN": 0.17}}, {"form": "H", "H": {"height_A": 0.14, "neighbours_A": {"Ru": [1.79, 1.81, 2.0], "Ni": [1.81], "Al": [1.98]}, "next_atom_beyond_those_A": 2.39, "Voronoi_volume_A3": 7.6, "Bader_charge_e": -0.35}, "over_the_lowest_form_eV": {"r²SCAN": 0.18}}, {"form": "I", "H": {"height_A": 0.21, "neighbours_A": {"Ni": [1.67], "Ru": [1.81, 1.82, 1.84]}, "next_atom_beyond_those_A": 2.44, "Voronoi_volume_A3": 7.6, "Bader_charge_e": -0.25}, "over_the_lowest_form_eV": {"r²SCAN": 0.19}}, {"form": "J", "H": {"height_A": 0.2, "neighbours_A": {"Ni": [1.66], "Ru": [1.82, 1.83, 1.85]}, "next_atom_beyond_those_A": 2.44, "Voronoi_volume_A3": 7.6, "Bader_charge_e": -0.27}, "over_the_lowest_form_eV": {"r²SCAN": 0.19}}, {"form": "K", "H": {"height_A": 0.26, "neighbours_A": {"Ni": [1.58], "Ru": [1.78, 1.79, 1.8]}, "next_atom_beyond_those_A": 2.75, "Voronoi_volume_A3": 7.9, "Bader_charge_e": -0.28}, "over_the_lowest_form_eV": {"r²SCAN": 0.22}}], "main_hops": [{"hop": 1, "between_forms": ["G", "F"], "atoms_that_move_A": [["H", 1.45]], "H_at_the_top": {"height_A": 0.08, "neighbours_A": {"Ni": [1.56], "Ru": [1.73, 1.76]}, "next_atom_beyond_those_A": 2.34, "Voronoi_volume_A3": 7.8, "Bader_charge_e": -0.27}, "top_over_its_two_ends_eV": {"r²SCAN": [0.15, 0.18]}, "top_over_the_lowest_form_eV": {"r²SCAN": 0.32}}, {"hop": 2, "between_forms": ["H", "K"], "atoms_that_move_A": [["H", 1.4]], "H_at_the_top": {"height_A": 0.11, "neighbours_A": {"Ni": [1.54], "Ru": [1.72, 1.74]}, "next_atom_beyond_those_A": 2.28, "Voronoi_volume_A3": 7.8, "Bader_charge_e": -0.28}, "top_over_its_two_ends_eV": {"r²SCAN": [0.17, 0.14]}, "top_over_the_lowest_form_eV": {"r²SCAN": 0.36}}, {"hop": 3, "between_forms": ["H", "F"], "atoms_that_move_A": [["H", 1.66]], "H_at_the_top": {"height_A": 0.12, "neighbours_A": {"Ru": [1.72, 1.72], "Al": [1.96, 2.03]}, "next_atom_beyond_those_A": 2.37, "Voronoi_volume_A3": 7.7, "Bader_charge_e": -0.35}, "top_over_its_two_ends_eV": {"r²SCAN": [0.19, 0.24]}, "top_over_the_lowest_form_eV": {"r²SCAN": 0.38}}, {"hop": 4, "between_forms": ["I", "J"], "atoms_that_move_A": [["H", 1.48]], "H_at_the_top": {"height_A": 0.21, "neighbours_A": {"Ni": [1.55], "Ru": [1.7, 1.7]}, "next_atom_beyond_those_A": 2.44, "Voronoi_volume_A3": 8.1, "Bader_charge_e": -0.25}, "top_over_its_two_ends_eV": {"r²SCAN": [0.26, 0.26]}, "top_over_the_lowest_form_eV": {"r²SCAN": 0.45}}, {"hop": 5, "between_forms": ["D", "J"], "atoms_that_move_A": [["H", 2.61]], "H_at_the_top": {"height_A": 0.13, "neighbours_A": {"Ru": [1.73, 1.8, 2.18], "Al": [1.88], "Ni": [2.07, 2.16]}, "next_atom_beyond_those_A": 2.93, "Voronoi_volume_A3": 7.7, "Bader_charge_e": -0.36}, "top_over_its_two_ends_eV": {"r²SCAN": [0.35, 0.26]}, "top_over_the_lowest_form_eV": {"r²SCAN": 0.46}}, {"hop": 6, "between_forms": ["I", "E"], "atoms_that_move_A": [["H", 2.62]], "H_at_the_top": {"height_A": 0.12, "neighbours_A": {"Ru": [1.76, 1.79, 2.18], "Al": [1.85], "Ni": [2.1, 2.14]}, "next_atom_beyond_those_A": 2.91, "Voronoi_volume_A3": 7.7, "Bader_charge_e": -0.4}, "top_over_its_two_ends_eV": {"r²SCAN": [0.29, 0.37]}, "top_over_the_lowest_form_eV": {"r²SCAN": 0.48}}], "lowest_route_along_[001]": {"hops_in_a_repeat": 10, "repeat_A": {"[001]": 11.45, "[1-10]": 4.05}, "highest_hop": 6, "migration_barrier_eV": {"r²SCAN": 0.48, "PBEsol": 0.49, "RPBE": 0.44}}, "lowest_route_along_[1-10]": {"hops_in_a_repeat": 6, "repeat_A": {"[001]": 0.0, "[1-10]": 8.1}, "highest_hop": 3, "migration_barrier_eV": {"r²SCAN": 0.38, "PBEsol": 0.39, "RPBE": 0.34}}}], "result": {"in the perfect crystal": {"migration_barrier_eV": {"r²SCAN": 0.55, "PBEsol": 0.56, "RPBE": 0.5}}, "along [001]": {"migration_barrier_eV": {"r²SCAN": 0.48, "PBEsol": 0.49, "RPBE": 0.44}}, "along [1-10]": {"migration_barrier_eV": {"r²SCAN": 0.38, "PBEsol": 0.39, "RPBE": 0.34}}, "segregation_energy_eV_negative_if_bound": {"r²SCAN": -0.6, "PBEsol": -0.62, "RPBE": -0.6}, "easiest_top_over_the_lowest_state_in_the_perfect_crystal_eV": {"r²SCAN": -0.22, "PBEsol": -0.23, "RPBE": -0.26}, "easiest_direction_less_the_perfect_crystal_eV": {"r²SCAN": -0.18, "PBEsol": -0.17, "RPBE": -0.16}, "agreement": "The methods agree on the sign. In r²SCAN, PBEsol and RPBE the migration barrier is lower along the interface. They span 0.02 eV, or 11% of the largest.", "with_the_segregation_energy_counted": {"about": "That difference plus the segregation energy is the change in the activation energy of the flux that this defect carries, while it's dilute and in equilibrium with the perfect crystal. A strongly bound one soon fills its sites, and then gains less. Another defect may carry more.", "easiest_direction_less_the_perfect_crystal_eV": {"r²SCAN": -0.78, "PBEsol": -0.79, "RPBE": -0.76}, "agreement": "The methods agree on the sign. In r²SCAN, PBEsol and RPBE that flux has a lower activation energy along the interface. They span 0.03 eV, or 4% of the largest."}, "log10_rates": {"about": "The common logarithm of (kT/h) exp(−E/kT), per second, with that migration barrier as E. The prefactor is assumed, and entropies and correlation are left out, so it may be off by a few powers of ten. It's for a defect that is already there.", "at_100_C": {"easiest direction": {"r²SCAN": 7.8, "PBEsol": 7.6, "RPBE": 8.3, "spread": 0.7}, "perfect crystal": {"r²SCAN": 5.5, "PBEsol": 5.3, "RPBE": 6.1, "spread": 0.8}}, "at_400_C": {"easiest direction": {"r²SCAN": 10.3, "PBEsol": 10.2, "RPBE": 10.6, "spread": 0.4}, "perfect crystal": {"r²SCAN": 9.0, "PBEsol": 9.0, "RPBE": 9.4, "spread": 0.4}}}}, "structures": {"of": "H as an interstitial, at the interface, relaxed in r²SCAN", "cell_A": [[0.0, 8.0993, 0.0], [-11.4542, -4.0497, 0.0], [-1.27, 0.0, 22.9982]], "interface_at_z_A": 11.5, "symbols": "Ni Al Ni Al Ni Al Ni Al Ni Al Ni Al Ni Al Ni Al Ru Ru Ru Ru Ru Ru Ru Ru Ru Ru Ru Ru Ru Ru Ru Ni Al Ni Al Ni Al Ni Al Ni Al Ni Al Ni Al Ni Al Ni Al Ni Al Ni Al Ni Al Ni Al Ni Al Ni Al Ni Al Ni Al Ni Al Ni Al Ni Al Ni Al Ni Al Ni Al Ni Al Ni Al Ni Al Ni Al Ni Al Ni Al Ni Al Ni Al Ni Al Ni Al Ni Al Ni Al Ni Al Ni Al Ni Al Ni Al Ni Al Ni Al Ni Al Ni Al Ni Al Ni Al Ni Al Ni Al Ni Al Ru Ru Ru Ru Ru Ru Ru Ru Ru Ru Ru Ru Ru Ru Ru Ru Ru Ru Ru Ru Ru Ru Ru Ru Ru Ru Ru Ru Ru Ru Ru Ru Ru Ru Ru Ru Ru Ru Ru Ru Ru Ru Ru Ru Ru H", "lowest_form_A": [[1.39, -4.05, 21.4], [2.85, -2.01, 21.18], [1.53, 0.0, 21.22], [2.85, -6.09, 21.18], [4.17, -4.05, 21.22], [5.68, -2.18, 21.18], [4.36, 0.0, 21.38], [5.68, 2.18, 21.18], [7.34, -4.05, 21.25], [8.58, -1.8, 21.19], [6.9, 0.0, 21.21], [8.58, 1.8, 21.19], [9.78, -4.05, 21.24], [0.02, -6.21, 21.17], [10.26, 0.0, 21.19], [0.02, -1.89, 21.17], [-0.58, 0.0, 19.01], [8.52, -2.78, 18.96], [1.63, -6.74, 18.97], [-0.68, -5.37, 18.95], [8.53, 0.0, 19.09], [3.96, -5.38, 18.97], [1.66, -4.05, 18.96], [-0.68, -2.73, 18.95], [8.52, 2.78, 18.96], [6.16, -4.05, 19.04], [3.96, -2.72, 18.97], [1.63, -1.36, 18.97], [6.27, -1.28, 18.96], [3.89, 0.0, 18.99], [6.27, 1.28, 18.96], [2.67, -2.0, 0.23], [4.12, 0.0, 0.26], [2.67, -6.1, 0.23], [4.11, -4.05, 0.28], [5.55, -2.04, 0.24], [6.99, 0.0, 0.31], [5.55, -6.06, 0.24], [7.0, -4.05, 0.22], [8.41, -2.02, 0.21], [9.84, 0.0, 0.22], [8.41, 2.02, 0.21], [9.83, -4.05, 0.3], [11.27, -2.01, 0.2], [1.23, -4.05, 0.3], [11.26, 2.02, 0.2], [1.22, 0.0, 0.2], [2.66, 0.0, 2.24], [4.1, -6.07, 2.27], [2.67, -4.05, 2.29], [4.1, -2.02, 2.27], [5.54, 0.0, 2.29], [6.97, 2.03, 2.27], [5.55, -4.05, 2.26], [6.97, -2.03, 2.27], [8.41, 0.0, 2.29], [9.83, 2.02, 2.26], [8.39, -4.05, 2.28], [9.83, -2.02, 2.26], [11.25, 0.0, 2.28], [1.23, -2.02, 2.26], [11.27, -4.05, 2.27], [1.23, -6.08, 2.26], [2.66, -6.07, 4.29], [4.1, -4.05, 4.29], [2.66, -2.03, 4.29], [4.08, 0.0, 4.29], [5.52, 2.02, 4.3], [6.95, -4.05, 4.3], [5.52, -2.02, 4.3], [6.96, 0.0, 4.3], [8.39, 2.03, 4.3], [9.82, -4.05, 4.29], [8.39, -2.03, 4.3], [9.82, 0.0, 4.3], [-0.2, -2.02, 4.3], [1.23, 0.0, 4.28], [-0.2, -6.07, 4.3], [1.23, -4.05, 4.3], [2.65, -4.05, 6.31], [4.07, -2.03, 6.32], [2.63, 0.0, 6.32], [4.07, -6.07, 6.32], [5.5, -4.05, 6.33], [6.95, -2.03, 6.32], [5.51, -0.0, 6.31], [6.95, 2.03, 6.32], [8.38, -4.05, 6.29], [9.82, -2.02, 6.33], [8.4, 0.0, 6.34], [9.82, 2.02, 6.33], [-0.2, -0.0, 6.3], [1.22, -6.08, 6.33], [-0.22, -4.05, 6.31], [1.22, -2.02, 6.33], [2.63, -2.01, 8.38], [4.06, 0.0, 8.3], [2.63, -6.09, 8.38], [4.05, -4.05, 8.37], [5.5, -2.04, 8.35], [6.94, -0.0, 8.31], [5.5, 2.04, 8.35], [6.93, -4.05, 8.32], [8.38, -2.01, 8.38], [9.82, 0.0, 8.38], [8.38, 2.01, 8.38], [9.82, -4.05, 8.27], [-0.22, -6.08, 8.4], [1.21, -4.05, 8.29], [-0.22, -2.02, 8.4], [1.2, 0.0, 8.38], [2.83, 0.0, 10.39], [4.1, -5.99, 10.42], [2.51, -4.05, 10.29], [4.1, -2.11, 10.42], [5.48, -0.0, 10.18], [6.9, 2.08, 10.42], [5.52, -4.05, 10.36], [6.9, -2.08, 10.42], [8.16, 0.0, 10.4], [9.78, 1.8, 10.41], [8.42, -4.05, 10.16], [9.78, -1.79, 10.41], [0.04, -4.05, 10.38], [1.23, -1.81, 10.42], [-0.48, 0.0, 10.38], [1.23, -6.28, 10.42], [0.98, 0.0, 12.52], [10.13, -2.72, 12.66], [3.19, 1.32, 12.64], [0.91, -5.32, 12.64], [10.06, 0.0, 12.53], [5.52, -5.4, 12.63], [3.3, -4.04, 12.61], [0.92, -2.78, 12.64], [10.13, 2.72, 12.66], [7.74, -4.04, 12.61], [5.52, -2.7, 12.63], [3.19, -1.31, 12.64], [7.84, -1.33, 12.64], [5.52, 0.01, 12.63], [7.84, 1.34, 12.64], [-0.6, 0.0, 14.79], [8.55, -2.7, 14.73], [1.66, -6.74, 14.74], [-0.62, -5.39, 14.73], [8.54, 0.0, 14.78], [3.96, -5.4, 14.74], [1.7, -4.05, 14.74], [-0.62, -2.7, 14.73], [8.55, 2.71, 14.72], [6.24, -4.05, 14.75], [3.97, -2.69, 14.74], [1.66, -1.35, 14.74], [6.26, -1.34, 14.73], [3.97, 0.0, 14.71], [6.26, 1.34, 14.73], [0.93, 0.0, 16.84], [10.07, -2.71, 16.89], [3.2, 1.35, 16.87], [0.91, -5.39, 16.88], [10.07, 0.0, 16.82], [5.5, -5.4, 16.86], [3.21, -4.05, 16.88], [0.9, -2.71, 16.88], [10.07, 2.71, 16.89], [7.75, -4.05, 16.84], [5.5, -2.69, 16.86], [3.2, -1.35, 16.86], [7.79, -1.35, 16.88], [5.47, 0.0, 16.89], [7.79, 1.35, 16.88], [9.39, -4.05, 11.58]], "top_of_the_easiest_route_A": [[1.39, -4.05, 21.4], [2.85, -2.01, 21.18], [1.53, 0.0, 21.22], [2.85, -6.09, 21.18], [4.17, -4.05, 21.22], [5.68, -2.18, 21.18], [4.36, 0.0, 21.38], [5.68, 2.18, 21.18], [7.34, -4.05, 21.25], [8.58, -1.8, 21.19], [6.9, 0.0, 21.21], [8.58, 1.8, 21.19], [9.78, -4.05, 21.24], [0.02, -6.21, 21.17], [10.26, 0.0, 21.19], [0.02, -1.89, 21.17], [-0.58, 0.0, 19.01], [8.52, -2.78, 18.96], [1.63, -6.74, 18.97], [-0.68, -5.37, 18.95], [8.53, 0.0, 19.09], [3.96, -5.38, 18.97], [1.66, -4.05, 18.96], [-0.68, -2.73, 18.95], [8.52, 2.78, 18.96], [6.16, -4.05, 19.04], [3.96, -2.72, 18.97], [1.63, -1.36, 18.97], [6.27, -1.28, 18.96], [3.89, 0.0, 18.99], [6.27, 1.28, 18.96], [2.68, -2.0, 0.24], [4.13, 0.0, 0.26], [2.68, -6.1, 0.23], [4.12, -4.05, 0.28], [5.56, -2.04, 0.24], [7.0, 0.0, 0.31], [5.56, -6.06, 0.24], [7.0, -4.05, 0.22], [8.42, -2.02, 0.2], [9.85, 0.0, 0.22], [8.42, 2.02, 0.21], [9.84, -4.05, 0.3], [11.27, -2.01, 0.2], [1.24, -4.05, 0.3], [11.27, 2.02, 0.2], [1.23, -0.0, 0.2], [2.67, 0.0, 2.25], [4.12, -6.08, 2.27], [2.68, -4.05, 2.29], [4.12, -2.02, 2.27], [5.55, 0.0, 2.29], [6.99, 2.03, 2.27], [5.56, -4.05, 2.26], [6.99, -2.03, 2.27], [8.43, -0.0, 2.28], [9.84, 2.02, 2.26], [8.4, -4.05, 2.28], [9.84, -2.02, 2.26], [11.26, 0.0, 2.28], [1.25, -2.02, 2.26], [11.28, -4.05, 2.27], [1.25, -6.08, 2.26], [2.68, -6.07, 4.29], [4.12, -4.05, 4.3], [2.68, -2.03, 4.29], [4.1, -0.0, 4.29], [5.55, 2.02, 4.3], [6.97, -4.05, 4.3], [5.54, -2.02, 4.3], [6.98, -0.0, 4.3], [8.41, 2.02, 4.3], [9.84, -4.05, 4.3], [8.41, -2.03, 4.3], [9.84, -0.0, 4.3], [-0.18, -2.03, 4.3], [1.25, -0.0, 4.29], [-0.18, -6.08, 4.3], [1.24, -4.05, 4.3], [2.68, -4.06, 6.31], [4.11, -2.03, 6.32], [2.66, -0.0, 6.32], [4.11, -6.08, 6.32], [5.54, -4.06, 6.35], [6.97, -2.03, 6.32], [5.54, -0.0, 6.3], [6.98, 2.02, 6.33], [8.4, -4.05, 6.32], [9.84, -2.03, 6.33], [8.42, -0.0, 6.33], [9.84, 2.02, 6.33], [-0.18, -0.01, 6.32], [1.24, -6.08, 6.33], [-0.2, -4.05, 6.32], [1.24, -2.03, 6.33], [2.67, -2.02, 8.37], [4.1, -0.01, 8.3], [2.69, -6.1, 8.35], [4.09, -4.05, 8.36], [5.54, -2.05, 8.35], [6.97, -0.0, 8.3], [5.54, 2.04, 8.35], [6.99, -4.06, 8.38], [8.38, -2.02, 8.35], [9.84, -0.0, 8.38], [8.41, 2.0, 8.38], [9.84, -4.06, 8.29], [-0.19, -6.08, 8.41], [1.24, -4.06, 8.29], [-0.19, -2.04, 8.38], [1.23, -0.0, 8.38], [2.85, -0.01, 10.38], [4.14, -6.01, 10.42], [2.55, -4.05, 10.28], [4.13, -2.1, 10.42], [5.53, -0.01, 10.18], [6.93, 2.1, 10.43], [5.51, -4.05, 10.37], [6.92, -2.11, 10.42], [8.18, 0.0, 10.4], [9.82, 1.81, 10.41], [8.57, -4.07, 10.31], [9.72, -1.84, 10.36], [0.04, -4.05, 10.37], [1.27, -1.84, 10.41], [-0.4, -0.02, 10.37], [1.34, -6.25, 10.37], [0.97, -0.02, 12.54], [10.06, -2.78, 12.62], [3.19, 1.32, 12.63], [0.95, -5.31, 12.63], [10.04, 0.02, 12.52], [5.5, -5.4, 12.63], [3.29, -4.04, 12.61], [0.9, -2.77, 12.64], [10.09, 2.76, 12.64], [7.73, -4.05, 12.62], [5.52, -2.69, 12.63], [3.18, -1.32, 12.64], [7.82, -1.33, 12.64], [5.51, 0.0, 12.63], [7.83, 1.34, 12.65], [-0.61, -0.0, 14.78], [8.53, -2.7, 14.73], [1.66, -6.74, 14.74], [-0.63, -5.4, 14.72], [8.54, -0.0, 14.77], [3.96, -5.4, 14.74], [1.7, -4.04, 14.75], [-0.63, -2.7, 14.72], [8.54, 2.71, 14.72], [6.23, -4.05, 14.75], [3.96, -2.69, 14.75], [1.66, -1.35, 14.74], [6.25, -1.34, 14.73], [3.96, 0.0, 14.72], [6.25, 1.34, 14.73], [0.92, 0.0, 16.85], [10.07, -2.7, 16.88], [3.19, 1.35, 16.87], [0.9, -5.39, 16.87], [10.06, 0.0, 16.82], [5.49, -5.4, 16.86], [3.2, -4.05, 16.88], [0.9, -2.71, 16.88], [10.07, 2.71, 16.88], [7.75, -4.05, 16.84], [5.5, -2.69, 16.86], [3.19, -1.35, 16.86], [7.79, -1.35, 16.88], [5.46, 0.0, 16.89], [7.79, 1.35, 16.88], [-0.24, -6.05, 11.62]]}, "run_times": ["search for forms and paths on the learned potential PET-MAD (173 atoms): 3,450 s on 16 vCPUs (AMD EPYC).", "r²SCAN relaxations of forms, paths and saddles in the DFT code, 10 runs (173 atoms): 27 to 112 s each on one H100.", "force constants on the learned potential PET-MAD, from which DFT's optimiser starts, 9 runs (173 atoms): 65 to 288 s each on 8 vCPUs (AMD EPYC, Intel Xeon).", "search for forms and paths on the learned potential PET-MAD, 8 runs (129 to 173 atoms): 2 to 420 s each on 8 vCPUs (AMD EPYC, Intel Xeon).", "r²SCAN single point, with a search for lower electronic states, in the DFT code, 19 runs (129 to 173 atoms): 55 to 86 s each on one H100.", "PBEsol stresses of the perfect crystal, for its lattice, in the DFT code (2 atoms): 5 s on 16 vCPUs (AMD EPYC).", "PBEsol single point, with a search for lower electronic states, in the DFT code, 7 runs (172 to 173 atoms): 30 to 37 s each on one H100.", "RPBE stresses of the perfect crystal, for its lattice, in the DFT code (2 atoms): 7 s on 16 vCPUs (AMD EPYC).", "RPBE single point, with a search for lower electronic states, in the DFT code, 7 runs (172 to 173 atoms): 32 to 38 s each on one H100.", "r²SCAN relaxations of forms, paths and saddles in the DFT code, 2 runs (129 atoms): 520 to 583 s each on 8 vCPUs (AMD EPYC, Intel Xeon).", "r²SCAN single point, with a search for lower electronic states, in the DFT code (129 atoms): 327 s on 16 vCPUs (Intel Xeon).", "PBEsol single point, with a search for lower electronic states, in the DFT code, 2 runs (129 atoms): 96 to 414 s each on 16 vCPUs (Intel Xeon).", "RPBE single point, with a search for lower electronic states, in the DFT code, 2 runs (129 atoms): 78 to 117 s each on 16 vCPUs (AMD EPYC, Intel Xeon).", "r²SCAN single point, with a search for lower electronic states, in the DFT code (128 atoms): 31 s on one H200.", "PBEsol single point, with a search for lower electronic states, in the DFT code (128 atoms): 17 s on one H200.", "RPBE single point, with a search for lower electronic states, in the DFT code (128 atoms): 22 s on one H200."]}